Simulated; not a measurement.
{"series": "Paramagnetic pairs with Mg on a site of Hf in Hf₀.₅Zr₀.₅O₂ in hafnia's polar orthorhombic form, with Hf and Zr in alternate (001) planes, at the charge +1", "what_changes": "its partner (a small v is a vacancy)", "about": "These values are gathered from the members' own records, and the series may have further members that aren't given here. A pair of members is compared in the methods that have both. The methods disagree on it if two put it in opposite orders, each by more than any stated margin, and it's otherwise too close to tell if one is within that margin. Signs are counted likewise. A percentage is null where the mean size is within the margin. Agreement between methods doesn't show that they're right.", "quantities": [{"quantity": "the principal hyperfine coupling of ¹⁷⁷Hf, for the shell and along the axis where it's largest in HSE06, in MHz", "methods_and_checks": ["These are calculated by DFT in VASP, in HSE06, a dielectric-dependent PBE0, r²SCAN and PBEsol, all at HSE06's static structure, with no spin–orbit coupling. Even in the hybrids, a small isotropic part can be off by tens of per cent or more for that reason, as each record's tests on radicals show. Each cell has one k-point. For the same spin density a coupling goes as 1/S. Against measured couplings, HSE06's median error in size was 7% for nuclei other than transition-metal guests' own, which passed our check, and 39% for those, which missed it: d³ and d⁵ ions were too small, and the d⁷ and d⁸ ions of Co, Ni and Cu too large."], "members": [{"member": "C_O, S = 1/2", "note": "on site 2 of O's 4 kinds (2 Hf and 1 Zr at a mean 2.11 Å in the crystal); a small coupling of Zr is rough; never the lowest charge", "HSE06": -16.0, "DD-PBE0": -14.8, "r²SCAN": -23.2, "PBEsol": -8.56}, {"member": "W_Hf, S = 1/2", "note": "a small coupling of Zr is rough", "HSE06": -16.4, "DD-PBE0": -16.0, "r²SCAN": -17.0, "PBEsol": -14.8}, {"member": "v_O, S = 1/2", "note": "on site 2 of O's 4 kinds (2 Hf and 1 Zr at a mean 2.11 Å in the crystal); a small coupling of Zr is rough; never the lowest charge", "HSE06": -1.43, "DD-PBE0": -1.13, "r²SCAN": -1.13, "PBEsol": -1.72}], "agreement": {"margin": 1.0, "all methods": {"on_each_member's_sign": {"agree": 3, "disagree": 0}, "on_each_pair's_order": {"agree": 2, "disagree": 1}}, "DD-PBE0 against HSE06": {"on_each_member's_sign": {"agree": 3, "disagree": 0}, "on_each_pair's_order": {"agree": 2, "disagree": 0, "too_close_to_tell": 1}, "mean_difference": 0.633, "mean_absolute_difference_as_percent_of_the_mean_size": 5.6, "mean_absolute_difference_in_changes_between_members_as_percent_of_their_mean_size": 6.0}, "r²SCAN against HSE06": {"on_each_member's_sign": {"agree": 3, "disagree": 0}, "on_each_pair's_order": {"agree": 2, "disagree": 0, "too_close_to_tell": 1}, "mean_difference": -2.5, "mean_absolute_difference_as_percent_of_the_mean_size": 23.9, "mean_absolute_difference_in_changes_between_members_as_percent_of_their_mean_size": 50.1}, "PBEsol against HSE06": {"on_each_member's_sign": {"agree": 3, "disagree": 0}, "on_each_pair's_order": {"agree": 2, "disagree": 0, "too_close_to_tell": 1}, "mean_difference": 2.92, "mean_absolute_difference_as_percent_of_the_mean_size": 27.6, "mean_absolute_difference_in_changes_between_members_as_percent_of_their_mean_size": 51.6}}}, {"quantity": "the principal hyperfine coupling of ¹⁷O, for the shell and along the axis where it's largest in HSE06, in MHz", "methods_and_checks": ["These are calculated by DFT in VASP, in HSE06, a dielectric-dependent PBE0, r²SCAN and PBEsol, all at HSE06's static structure, with no spin–orbit coupling. Even in the hybrids, a small isotropic part can be off by tens of per cent or more for that reason, as each record's tests on radicals show. Each cell has one k-point. For the same spin density a coupling goes as 1/S. Against measured couplings, HSE06's median error in size was 7% for nuclei other than transition-metal guests' own, which passed our check, and 39% for those, which missed it: d³ and d⁵ ions were too small, and the d⁷ and d⁸ ions of Co, Ni and Cu too large."], "members": [{"member": "C_O, S = 1/2", "note": "on site 2 of O's 4 kinds (2 Hf and 1 Zr at a mean 2.11 Å in the crystal); a small coupling of Zr is rough; never the lowest charge", "HSE06": -57.4, "DD-PBE0": -55.6, "r²SCAN": -63.3, "PBEsol": -45.0}, {"member": "W_Hf, S = 1/2", "note": "a small coupling of Zr is rough", "HSE06": -306.0, "DD-PBE0": -298.0, "r²SCAN": -340.0, "PBEsol": -218.0}, {"member": "v_O, S = 1/2", "note": "on site 2 of O's 4 kinds (2 Hf and 1 Zr at a mean 2.11 Å in the crystal); a small coupling of Zr is rough; never the lowest charge", "HSE06": -295.0, "DD-PBE0": -285.0, "r²SCAN": -320.0, "PBEsol": -203.0}], "agreement": {"margin": 1.0, "all methods": {"on_each_member's_sign": {"agree": 3, "disagree": 0}, "on_each_pair's_order": {"agree": 3, "disagree": 0}}, "DD-PBE0 against HSE06": {"on_each_member's_sign": {"agree": 3, "disagree": 0}, "on_each_pair's_order": {"agree": 3, "disagree": 0}, "mean_difference": 6.6, "mean_absolute_difference_as_percent_of_the_mean_size": 3.0, "mean_absolute_difference_in_changes_between_members_as_percent_of_their_mean_size": 3.3}, "r²SCAN against HSE06": {"on_each_member's_sign": {"agree": 3, "disagree": 0}, "on_each_pair's_order": {"agree": 3, "disagree": 0}, "mean_difference": -21.6, "mean_absolute_difference_as_percent_of_the_mean_size": 9.9, "mean_absolute_difference_in_changes_between_members_as_percent_of_their_mean_size": 11.3}, "PBEsol against HSE06": {"on_each_member's_sign": {"agree": 3, "disagree": 0}, "on_each_pair's_order": {"agree": 3, "disagree": 0}, "mean_difference": 64.1, "mean_absolute_difference_as_percent_of_the_mean_size": 29.2, "mean_absolute_difference_in_changes_between_members_as_percent_of_their_mean_size": 32.0}}}, {"quantity": "the principal hyperfine coupling of ⁹¹Zr, for the shell and along the axis where it's largest in HSE06, in MHz", "methods_and_checks": ["These are calculated by DFT in VASP, in HSE06, a dielectric-dependent PBE0, r²SCAN and PBEsol, all at HSE06's static structure, with no spin–orbit coupling. Even in the hybrids, a small isotropic part can be off by tens of per cent or more for that reason, as each record's tests on radicals show. Each cell has one k-point. For the same spin density a coupling goes as 1/S. Against measured couplings, HSE06's median error in size was 7% for nuclei other than transition-metal guests' own, which passed our check, and 39% for those, which missed it: d³ and d⁵ ions were too small, and the d⁷ and d⁸ ions of Co, Ni and Cu too large."], "members": [{"member": "C_O, S = 1/2", "note": "on site 2 of O's 4 kinds (2 Hf and 1 Zr at a mean 2.11 Å in the crystal); a small coupling of Zr is rough; never the lowest charge", "HSE06": -25.3, "DD-PBE0": -24.7, "r²SCAN": -22.6, "PBEsol": -27.6}, {"member": "W_Hf, S = 1/2", "note": "a small coupling of Zr is rough", "HSE06": 10.8, "DD-PBE0": 10.2, "r²SCAN": 10.4, "PBEsol": 9.35}, {"member": "v_O, S = 1/2", "note": "on site 2 of O's 4 kinds (2 Hf and 1 Zr at a mean 2.11 Å in the crystal); a small coupling of Zr is rough; never the lowest charge", "HSE06": 14.0, "DD-PBE0": 13.7, "r²SCAN": 13.1, "PBEsol": 10.5}], "agreement": {"margin": 1.0, "all methods": {"on_each_member's_sign": {"agree": 3, "disagree": 0}, "on_each_pair's_order": {"agree": 3, "disagree": 0}}, "DD-PBE0 against HSE06": {"on_each_member's_sign": {"agree": 3, "disagree": 0}, "on_each_pair's_order": {"agree": 3, "disagree": 0}, "mean_difference": -0.1, "mean_absolute_difference_as_percent_of_the_mean_size": 3.0, "mean_absolute_difference_in_changes_between_members_as_percent_of_their_mean_size": 3.1}, "r²SCAN against HSE06": {"on_each_member's_sign": {"agree": 3, "disagree": 0}, "on_each_pair's_order": {"agree": 3, "disagree": 0}, "mean_difference": 0.467, "mean_absolute_difference_as_percent_of_the_mean_size": 8.0, "mean_absolute_difference_in_changes_between_members_as_percent_of_their_mean_size": 9.2}, "PBEsol against HSE06": {"on_each_member's_sign": {"agree": 3, "disagree": 0}, "on_each_pair's_order": {"agree": 3, "disagree": 0}, "mean_difference": -2.42, "mean_absolute_difference_as_percent_of_the_mean_size": 14.5, "mean_absolute_difference_in_changes_between_members_as_percent_of_their_mean_size": 5.2}}}]}